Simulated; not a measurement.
{"series": "Ordered monolayers: R–COOH → RCOO* + H*; bare Cu₂O(111); 2.15 molecules per nm²", "what_changes": "the tail", "about": "These values are gathered from the members' own records, and the series may have further members that aren't given here. A pair of members is compared in the methods that have both. The methods disagree on it if two put it in opposite orders, each by more than any stated margin, and it's otherwise too close to tell if one is within that margin. Signs are counted likewise. A percentage is null where the mean size is within the margin. Agreement between methods doesn't show that they're right.", "quantities": [{"quantity": "the energy of the equation, per molecule, in eV", "methods_and_checks": ["Plane-wave PAW DFT in VASP 6.6.1, at 0 K with no vibrations. rev-vdW-DF2 relaxed the structures, and r²SCAN+rVV10, optB88-vdW and BEEF-vdW are single points on those. These calculations missed our marks against measured monolayers, as their changes of work function are off by 69 to 87%, mostly too negative, and their energies are unchecked. A second, harder search of 55 random layers found a packing over 0.1 eV lower for 3 of them, by up to 0.3 eV (16%). It moved their changes of work function, which depend strongly on the packing, by about 0.14 eV (12%) on average, and by up to 1.6 eV."], "members": [{"member": "R = 1H,1H,2H,2H-perfluorohexyl", "note": "Protons moved as it relaxed. In each cell the molecules have given 1 to the face, where by the equation they give 2. The values are of the relaxed structure. One of the face's Cu has moved by 1.4 Å under the layer, and the values include that change of the face.", "rev-vdW-DF2": -1.89, "r²SCAN+rVV10": -2.09, "optB88-vdW": -2.19, "BEEF-vdW": -1.71}, {"member": "R = pentafluorophenyl", "note": "Protons moved as it relaxed. In each cell the molecules have given 1 to the face, where by the equation they give 2. The values are of the relaxed structure. One of the face's Cu has moved by 1.4 Å under the layer, and the values include that change of the face.", "rev-vdW-DF2": -1.85, "r²SCAN+rVV10": -2.05, "optB88-vdW": -2.06, "BEEF-vdW": -1.63}, {"member": "R = 1H,1H,2H,2H-perfluorodecyl", "note": "Protons moved as it relaxed. In each cell the molecules have given none to the face, where by the equation they give 2. The values are of the relaxed structure. One of the face's Cu has moved by 1.2 Å under the layer, and the values include that change of the face.", "rev-vdW-DF2": -2.09, "r²SCAN+rVV10": -2.37, "optB88-vdW": -2.58, "BEEF-vdW": -2.0}, {"member": "R = 12,12,12-trifluorododecyl", "note": "Protons moved as it relaxed. In each cell the molecules have given none to the face, where by the equation they give 2. The values are of the relaxed structure. One of the face's Cu has moved by 1.1 Å under the layer, and the values include that change of the face.", "rev-vdW-DF2": -2.22, "r²SCAN+rVV10": -2.32, "optB88-vdW": -2.66, "BEEF-vdW": -1.98}], "agreement": {"margin": 0.1, "all methods": {"on_each_member's_sign": {"agree": 4, "disagree": 0}, "on_each_pair's_order": {"agree": 4, "disagree": 0, "too_close_to_tell": 2}}, "r²SCAN+rVV10 against rev-vdW-DF2": {"on_each_member's_sign": {"agree": 4, "disagree": 0}, "on_each_pair's_order": {"agree": 4, "disagree": 0, "too_close_to_tell": 2}, "mean_difference": -0.195, "mean_absolute_difference_as_percent_of_the_mean_size": 9.7, "mean_absolute_difference_in_changes_between_members_as_percent_of_their_mean_size": 41.2}, "optB88-vdW against rev-vdW-DF2": {"on_each_member's_sign": {"agree": 4, "disagree": 0}, "on_each_pair's_order": {"agree": 4, "disagree": 0, "too_close_to_tell": 2}, "mean_difference": -0.36, "mean_absolute_difference_as_percent_of_the_mean_size": 17.9, "mean_absolute_difference_in_changes_between_members_as_percent_of_their_mean_size": 74.8}, "BEEF-vdW against rev-vdW-DF2": {"on_each_member's_sign": {"agree": 4, "disagree": 0}, "on_each_pair's_order": {"agree": 4, "disagree": 0, "too_close_to_tell": 2}, "mean_difference": 0.183, "mean_absolute_difference_as_percent_of_the_mean_size": 9.1, "mean_absolute_difference_in_changes_between_members_as_percent_of_their_mean_size": 37.4}}}, {"quantity": "the change of work function, in eV", "methods_and_checks": ["Plane-wave PAW DFT in VASP 6.6.1, at 0 K with no vibrations. rev-vdW-DF2 relaxed the structures, and r²SCAN+rVV10, optB88-vdW and BEEF-vdW are single points on those. These calculations missed our marks against measured monolayers, as their changes of work function are off by 69 to 87%, mostly too negative, and their energies are unchecked. A second, harder search of 55 random layers found a packing over 0.1 eV lower for 3 of them, by up to 0.3 eV (16%). It moved their changes of work function, which depend strongly on the packing, by about 0.14 eV (12%) on average, and by up to 1.6 eV."], "members": [{"member": "R = 1H,1H,2H,2H-perfluorohexyl", "note": "Protons moved as it relaxed. In each cell the molecules have given 1 to the face, where by the equation they give 2. The values are of the relaxed structure. One of the face's Cu has moved by 1.4 Å under the layer, and the values include that change of the face.", "rev-vdW-DF2": -0.33, "r²SCAN+rVV10": -0.35, "optB88-vdW": -0.33, "BEEF-vdW": -0.25}, {"member": "R = pentafluorophenyl", "note": "Protons moved as it relaxed. In each cell the molecules have given 1 to the face, where by the equation they give 2. The values are of the relaxed structure. One of the face's Cu has moved by 1.4 Å under the layer, and the values include that change of the face.", "rev-vdW-DF2": 0.15, "r²SCAN+rVV10": 0.11, "optB88-vdW": 0.16, "BEEF-vdW": 0.25}, {"member": "R = 1H,1H,2H,2H-perfluorodecyl", "note": "Protons moved as it relaxed. In each cell the molecules have given none to the face, where by the equation they give 2. The values are of the relaxed structure. One of the face's Cu has moved by 1.2 Å under the layer, and the values include that change of the face.", "rev-vdW-DF2": 0.05, "r²SCAN+rVV10": 0.02, "optB88-vdW": 0.05, "BEEF-vdW": 0.12}, {"member": "R = 12,12,12-trifluorododecyl", "note": "Protons moved as it relaxed. In each cell the molecules have given none to the face, where by the equation they give 2. The values are of the relaxed structure. One of the face's Cu has moved by 1.1 Å under the layer, and the values include that change of the face.", "rev-vdW-DF2": -0.53, "r²SCAN+rVV10": -0.57, "optB88-vdW": -0.53, "BEEF-vdW": -0.47}], "agreement": {"margin": 0.3, "all methods": {"on_each_member's_sign": {"agree": 1, "disagree": 0, "too_close_to_tell": 3}, "on_each_pair's_order": {"agree": 4, "disagree": 0, "too_close_to_tell": 2}}, "r²SCAN+rVV10 against rev-vdW-DF2": {"on_each_member's_sign": {"agree": 2, "disagree": 0, "too_close_to_tell": 2}, "on_each_pair's_order": {"agree": 4, "disagree": 0, "too_close_to_tell": 2}, "mean_difference": -0.0325, "mean_absolute_difference_as_percent_of_the_mean_size": null, "mean_absolute_difference_in_changes_between_members_as_percent_of_their_mean_size": 2.9}, "optB88-vdW against rev-vdW-DF2": {"on_each_member's_sign": {"agree": 2, "disagree": 0, "too_close_to_tell": 2}, "on_each_pair's_order": {"agree": 4, "disagree": 0, "too_close_to_tell": 2}, "mean_difference": 0.0025, "mean_absolute_difference_as_percent_of_the_mean_size": null, "mean_absolute_difference_in_changes_between_members_as_percent_of_their_mean_size": 1.2}, "BEEF-vdW against rev-vdW-DF2": {"on_each_member's_sign": {"agree": 1, "disagree": 0, "too_close_to_tell": 3}, "on_each_pair's_order": {"agree": 4, "disagree": 0, "too_close_to_tell": 2}, "mean_difference": 0.0775, "mean_absolute_difference_as_percent_of_the_mean_size": null, "mean_absolute_difference_in_changes_between_members_as_percent_of_their_mean_size": 5.4}}}]}